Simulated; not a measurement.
{"material": "P6/mmm TaB₂(0001) on Cmce BaSiN₂(010)", "family": "metals on semiconductors and insulators", "design": {"substrate": "BaSiN2", "film": "TaB2", "fit": 1}, "method": "One abrupt interface between two stoichiometric slabs in vacuum, at 0 K, with the film strained to the substrate. Indices are on the axes of each space group's standard setting. Each crystal was relaxed beforehand in r²SCAN+rVV10 in VASP. The learned potential PET-MAD ranked its faces and endings, and with D3 chose the arrangement, and but for magnetic metals and some other magnets set the film's thinning and inner displacements and each slab's far face, which DFT holds as they are. r²SCAN+rVV10 in our DFT code (PAW, 480 eV, dipole correction) relaxed up to 6 Å on each side of the interface, and the same atoms of each slab alone, for up to three pairs of endings. The values are those of the pair with the highest work of separation less the cost of its two cuts, which is the potential's less what the bare slabs gain in DFT. Band edges are those of the unstrained bulk crystals in HSE06, plus any spin–orbit shift from r²SCAN in VASP, lined up by the atoms' potentials in each slab's middle, and followed to the interface along any field there.", "check_against_measurements": {"summary": "The barriers were compared with published measurements on 249 pairs, whatever face was measured and with a pair's two barriers related by its measured gap, and were 0.45 eV off for electrons and 0.53 for holes (root mean square), with the largest misses on wide gaps. Their differences between two substrates under one metal beat predicting none, though for electrons only narrowly without the gaps of over 5 eV, but those between two metals on one substrate didn't: they were 0.44 eV off against 0.38, though 70% of those measured at 0.2 eV or more had the right sign. The works were compared with those of 62 pairs, mostly from liquid drops on ceramics or glass and then raised by 28% (the median by which the solid metals' calculated surface energies exceed their liquids' measured surface tensions), and were 0.76 J/m² too high on average, most of all on nitrides, SiC and diamond, and their differences were worse than predicting none (1.04 against 0.54 J/m²). The dipole is unchecked. Where two metals' barriers were calculated to differ by 0.65 eV or more, the measured difference was typically a third of that, so a ranking of metals is the calculation's, and may not hold in real contacts. The 25 electron barriers that were calculated at 0.6 eV or less, with 1.5 eV or more for holes, were 0.5 eV too low on average. About a fifth of the library was added after this comparison: most of its magnets, ordered alloys and semimetals, every crystal of over 24 atoms, and those with Pr, Nd or a noble gas. Eleven electron barriers with those metals, seven of them Cr's, were then 0.77 eV off, or 0.43 without Cr on BN, which was 2.2 eV too low. Three more were stopped unfinished.", "properties": {"electron barrier": {"bar": "missed, with an error in a change of substrate of 0.63 eV, against a bar of 0.40 and 1.31 for predicting no change", "least_change_taken_as_resolved": "0.65 eV"}, "hole barrier": {"bar": "missed, with an error in a change of substrate of 0.80 eV, against a bar of 0.40 and 1.71 for predicting no change", "least_change_taken_as_resolved": "0.8 eV"}}, "failed": {"a barrier's change between two metals on one substrate": "an error of 0.44 eV, against a bar of 0.40 and 0.38 for predicting no change", "work of separation": "an error in a change of 1.04 J/m², against a bar of 0.45 and 0.54 for predicting no change"}}, "known_limit": "Against measurements of liquid metals on crystals with a gap, this method's works of separation did worse than predicting no change. They are those of ideal, clean faces, and can be many times the measured ones, above all on diamond, SiC and nitrides. Our DFT code often warns that a k-mesh, which is shifted off Γ, lacks the crystal's symmetry. For 107 bulk crystals with that warning, the HSE06 gaps were within 0.1 eV of VASP's. Its effect on the slabs is untested.", "warnings": ["Nothing tests how far the two crystals would react in time, or whether this interface could be grown. Other faces, endings or oxygen contents can give very different values."], "caution": "Some of these results are doubtful; see the notes after them.", "substrate": {"formula": "BaSiN2", "space_group": "Cmce", "lattice_lengths_A": [5.599, 11.371, 7.574], "face": "(010)", "cells_in_the_ending": 1, "outer_planes_before_relaxing": "Ba₂, N₄ at 0.7 Å, Si₂ at 1.3 Å, Si₂ at 2.4 Å", "on_the_relaxed_bare_face": "each element's outermost atom lies at a depth of 0.0 Å for Ba, 0.6 Å for N and 1.2 Å for Si", "hse06_gap_eV": 4.14, "r2scan_rvv10_gap_without_spin_orbit_coupling_eV": 3.4, "spin_orbit_coupling_included": true, "bare_ionisation_energy_eV": 2.33, "bare_electron_affinity_eV": -1.81}, "film": {"formula": "TaB2", "space_group": "P6/mmm", "lattice_lengths_A": [3.082, 3.082, 3.31], "face": "(0001)", "cells_in_the_ending": 1, "outer_planes_before_relaxing": "B₂, Ta at 1.7 Å", "on_the_relaxed_bare_face": "each element's outermost atom lies at a depth of 0.0 Å for B and 1.6 Å for Ta", "note": "The lattice lengths are the unstrained crystal's, and the bare levels the strained film's.", "bare_work_function_eV": 6.2}, "fit": "10 cells of TaB₂(0001) on 2 of BaSiN₂(010), with [1-100] along [100], in 84.8 Å² and 248 atoms; the film is strained by +4.9% and −1.7% in the plane and −1.1% along its normal", "values": {"electron_barrier_eV": 3.73, "hole_barrier_eV": 0.4, "work_of_separation_J_per_m2": 1.15, "shortest_distance_across_A": 3.15, "interface_dipole_eV": 4.27}, "standard_errors": {"electron_barrier_eV": 0.2, "hole_barrier_eV": 0.2, "interface_dipole_eV": 0.2}, "definitions": {"electron_barrier_eV": "The substrate's conduction edge less the Fermi level.", "hole_barrier_eV": "The Fermi level less the substrate's valence edge.", "work_of_separation_J_per_m2": "The energy to part the interface into two relaxed slabs, with the film still strained.", "shortest_distance_across_A": "The shortest distance between an atom of the substrate and one of the film.", "interface_dipole_eV": "How far joining raises the film's levels against the substrate's, from where a common vacuum level puts them.", "standard_errors": "Rough allowances for tied endings, a field in a slab, charge in r²SCAN's bands or a semimetal's gap on the k-mesh. They aren't statistical, and leave out the method's own error."}, "search": ["the learned potential PET-MAD, with D3's dispersion, relaxed 32 placings of 2 pairs of endings, and has a work of separation of 1.01 J/m² for this one", "BaSiN₂ ends, before relaxing and in one cell of its face, in Ba₂, N₄ at 0.7 Å, Si₂ at 1.3 Å, Si₂ at 2.4 Å", "TaB₂ ends, before relaxing and in one cell of its face, in B₂, Ta at 1.7 Å"], "other_endings": ["in the same DFT with TaB₂ ending in Ta, B₂ at 1.7 Å, which ranks 0.41 J/m² behind: electron barrier 3.71 eV, hole barrier 0.43 eV, dipole +2.99 eV and work of separation 0.75 J/m², with a bare work function of 4.89 eV for TaB₂ and Ta–Ba nearest across (its joined cell's furthest atom, of N, moved 0.18 Å; less sure, for charge in r²SCAN's own bands and states deep in a bare slab's gap)"], "bonding": "shortest distance across 3.15 Å (B–Ba, the film's atom first); contacts within 1.17 times their covalent radii and 0.7 Å of both atoms' shortest: B–Ba 18.9 per nm² at 3.15–3.50 Å", "structure": {"cell_A": [[5.599, 0.0, 0.0], [0.0, 15.148, 0.0], [0.0, 0.0, 50.4]], "symbols": "Ba Ba N N N N Si Si Si Si N N N N Ba Ba Ba Ba N N N N Si Si Si Si N N N N Ba Ba Ba Ba N N N N Si Si Si Si N N N N Ba Ba Ba Ba N N N N Si Si Si Si N N N N Ba Ba Ba Ba N N N N Si Si Si Si N N N N Ba Ba Ba Ba N N N N Si Si Si Si N N N N Ba Ba Ba Ba N N N N Si Si Si Si N N N N Ba Ba Ba Ba N N N N Si Si Si Si N N N N Ba Ba Ta B B Ta B B Ta B B Ta B B Ta B B Ta B B Ta B B Ta B B Ta B B Ta B B Ta B B Ta B B Ta B B Ta B B Ta B B Ta B B Ta B B Ta B B Ta B B Ta B B Ta B B Ta B B Ta B B Ta B B Ta B B Ta B B Ta B B Ta B B Ta B B Ta B B Ta B B Ta B B Ta B B Ta B B Ta B B Ta B B Ta B B Ta B B Ta B B Ta B B", "substrate_atoms": 128, "positions_from_the_learned_potential_A": [[2.8, 0.37, 7.64], [0.0, 3.43, 7.63], [2.8, 3.13, 8.35], [5.6, 0.67, 8.35], [1.4, 5.69, 8.44], [4.2, 5.69, 8.43], [2.8, 4.82, 8.91], [0.0, 6.56, 8.91], [2.8, 2.72, 10.08], [0.0, 1.09, 10.07], [4.2, 1.9, 10.64], [1.4, 1.9, 10.64], [2.8, 4.39, 10.65], [0.0, 6.99, 10.64], [2.8, 7.06, 11.37], [0.0, 4.32, 11.37], [0.0, 0.49, 13.32], [2.8, 3.3, 13.32], [0.0, 3.18, 14.03], [2.8, 0.61, 14.03], [4.2, 5.68, 14.08], [1.4, 5.68, 14.08], [0.0, 4.85, 14.63], [2.8, 6.51, 14.63], [5.6, 2.72, 15.75], [2.8, 1.06, 15.75], [1.4, 1.89, 16.29], [4.2, 1.89, 16.29], [0.0, 4.4, 16.34], [2.8, 6.96, 16.34], [5.6, 7.08, 17.06], [2.8, 4.28, 17.06], [2.8, 0.49, 19.0], [0.0, 3.3, 19.0], [2.8, 3.18, 19.72], [0.0, 0.61, 19.72], [1.4, 5.68, 19.77], [4.2, 5.68, 19.77], [2.8, 4.85, 20.31], [0.0, 6.51, 20.31], [2.8, 2.72, 21.43], [5.6, 1.06, 21.43], [4.2, 1.89, 21.98], [1.4, 1.89, 21.98], [2.8, 4.4, 22.03], [0.0, 6.96, 22.03], [2.8, 7.08, 22.74], [5.6, 4.28, 22.74], [0.0, 0.53, 24.74], [2.8, 3.25, 24.75], [0.01, 3.2, 25.39], [2.81, 0.57, 25.37], [4.2, 5.67, 25.39], [1.4, 5.68, 25.39], [0.01, 4.88, 25.99], [2.8, 6.47, 25.99], [0.01, 2.76, 27.13], [2.81, 0.99, 27.12], [1.41, 1.87, 27.53], [4.21, 1.86, 27.53], [0.0, 4.43, 27.69], [2.8, 6.92, 27.69], [0.01, 7.26, 28.62], [2.81, 4.09, 28.62], [2.8, 7.94, 7.64], [0.0, 11.01, 7.63], [2.8, 10.71, 8.35], [5.6, 8.24, 8.35], [1.4, 13.26, 8.44], [4.2, 13.26, 8.43], [2.8, 12.39, 8.91], [0.0, 14.13, 8.91], [2.8, 10.29, 10.08], [0.0, 8.66, 10.07], [4.2, 9.47, 10.64], [1.4, 9.48, 10.64], [2.8, 11.97, 10.65], [0.0, 14.56, 10.64], [2.8, 14.63, 11.37], [0.0, 11.89, 11.37], [0.0, 8.07, 13.32], [2.8, 10.87, 13.32], [0.0, 10.75, 14.03], [2.8, 8.19, 14.03], [4.2, 13.25, 14.08], [1.4, 13.25, 14.08], [0.0, 12.42, 14.63], [2.8, 14.09, 14.63], [5.6, 10.3, 15.75], [2.8, 8.64, 15.75], [1.4, 9.47, 16.29], [4.2, 9.47, 16.29], [0.0, 11.97, 16.34], [2.8, 14.54, 16.34], [5.6, 14.66, 17.06], [2.8, 11.85, 17.06], [2.8, 8.07, 19.0], [0.0, 10.87, 19.0], [2.8, 10.75, 19.72], [0.0, 8.19, 19.72], [1.4, 13.25, 19.77], [4.2, 13.25, 19.77], [2.8, 12.42, 20.31], [0.0, 14.09, 20.31], [2.8, 10.3, 21.43], [5.6, 8.64, 21.43], [4.2, 9.47, 21.98], [1.4, 9.47, 21.98], [2.8, 11.97, 22.03], [0.0, 14.54, 22.03], [2.8, 14.66, 22.74], [5.6, 11.85, 22.74], [0.0, 8.09, 24.75], [2.81, 10.82, 24.73], [0.01, 10.78, 25.37], [2.8, 8.15, 25.39], [4.2, 13.24, 25.35], [1.4, 13.25, 25.34], [0.01, 12.46, 25.95], [2.8, 14.04, 25.95], [0.01, 10.36, 27.12], [2.81, 8.59, 27.13], [1.41, 9.48, 27.53], [4.21, 9.48, 27.53], [0.01, 12.03, 27.66], [2.8, 14.46, 27.65], [0.01, 14.72, 28.6], [2.81, 11.78, 28.6], [2.83, 0.38, 42.77], [4.69, 0.38, 41.22], [3.76, 1.89, 41.22], [2.83, 0.38, 39.55], [4.68, 0.38, 37.93], [3.77, 1.9, 37.93], [2.83, 0.38, 36.29], [4.68, 0.38, 34.67], [3.77, 1.89, 34.67], [2.83, 0.38, 33.05], [4.67, 0.39, 31.45], [3.77, 1.9, 31.42], [2.83, 3.41, 42.77], [4.69, 3.41, 41.22], [3.76, 4.92, 41.22], [2.83, 3.41, 39.55], [4.68, 3.41, 37.93], [3.77, 4.92, 37.93], [2.83, 3.41, 36.29], [4.68, 3.41, 34.68], [3.77, 4.92, 34.68], [2.83, 3.41, 33.07], [4.67, 3.41, 31.43], [3.78, 4.92, 31.47], [0.03, 1.89, 42.77], [1.89, 1.89, 41.22], [0.96, 3.41, 41.22], [0.03, 1.89, 39.55], [1.88, 1.9, 37.93], [0.97, 3.41, 37.93], [0.03, 1.9, 36.29], [1.88, 1.89, 34.67], [0.97, 3.41, 34.68], [0.03, 1.9, 33.05], [1.88, 1.9, 31.42], [0.98, 3.41, 31.43], [2.83, 6.44, 42.77], [4.69, 6.44, 41.22], [3.76, 7.95, 41.22], [2.83, 6.44, 39.55], [4.68, 6.44, 37.93], [3.77, 7.95, 37.93], [2.83, 6.44, 36.29], [4.68, 6.44, 34.68], [3.77, 7.96, 34.68], [2.83, 6.44, 33.07], [4.67, 6.43, 31.47], [3.78, 7.95, 31.43], [0.03, 4.92, 42.77], [1.89, 4.92, 41.22], [0.96, 6.44, 41.22], [0.03, 4.92, 39.55], [1.88, 4.93, 37.93], [0.97, 6.44, 37.93], [0.03, 4.92, 36.29], [1.88, 4.92, 34.68], [0.97, 6.44, 34.68], [0.03, 4.92, 33.07], [1.87, 4.93, 31.47], [0.98, 6.43, 31.47], [2.83, 9.47, 42.77], [4.69, 9.47, 41.22], [3.76, 10.98, 41.22], [2.83, 9.47, 39.55], [4.68, 9.47, 37.93], [3.77, 10.98, 37.93], [2.83, 9.47, 36.29], [4.68, 9.47, 34.67], [3.77, 10.98, 34.67], [2.83, 9.46, 33.06], [4.68, 9.46, 31.42], [3.78, 10.97, 31.46], [0.03, 7.95, 42.77], [1.89, 7.95, 41.22], [0.96, 9.47, 41.22], [0.03, 7.95, 39.55], [1.88, 7.96, 37.93], [0.97, 9.47, 37.93], [0.03, 7.95, 36.29], [1.88, 7.96, 34.68], [0.97, 9.47, 34.67], [0.03, 7.95, 33.07], [1.87, 7.95, 31.43], [0.97, 9.45, 31.42], [2.83, 12.5, 42.77], [4.69, 12.5, 41.22], [3.76, 14.01, 41.22], [2.83, 12.5, 39.55], [4.68, 12.5, 37.93], [3.77, 14.01, 37.93], [2.83, 12.5, 36.29], [4.68, 12.5, 34.67], [3.77, 14.01, 34.67], [2.83, 12.5, 33.06], [4.67, 12.5, 31.42], [3.78, 14.01, 31.42], [0.03, 10.98, 42.77], [1.89, 10.98, 41.22], [0.96, 12.5, 41.22], [0.03, 10.98, 39.55], [1.88, 10.98, 37.93], [0.97, 12.5, 37.93], [0.03, 10.98, 36.29], [1.88, 10.98, 34.67], [0.97, 12.5, 34.67], [0.03, 10.98, 33.05], [1.88, 10.97, 31.46], [0.98, 12.49, 31.42], [0.03, 14.01, 42.77], [1.89, 14.01, 41.22], [0.96, 0.38, 41.22], [0.03, 14.01, 39.55], [1.88, 14.01, 37.93], [0.97, 0.38, 37.93], [0.03, 14.01, 36.29], [1.88, 14.01, 34.67], [0.97, 0.38, 34.67], [0.03, 14.01, 33.06], [1.87, 14.01, 31.42], [0.98, 0.39, 31.45]], "relaxed_positions_A": [[2.8, 0.37, 7.64], [0.0, 3.43, 7.63], [2.8, 3.13, 8.35], [5.6, 0.67, 8.35], [1.4, 5.69, 8.44], [4.2, 5.69, 8.43], [2.8, 4.82, 8.91], [0.0, 6.56, 8.91], [2.8, 2.72, 10.08], [0.0, 1.09, 10.07], [4.2, 1.9, 10.64], [1.4, 1.9, 10.64], [2.8, 4.39, 10.65], [0.0, 6.99, 10.64], [2.8, 7.06, 11.37], [0.0, 4.32, 11.37], [0.0, 0.49, 13.32], [2.8, 3.3, 13.32], [0.0, 3.18, 14.03], [2.8, 0.61, 14.03], [4.2, 5.68, 14.08], [1.4, 5.68, 14.08], [0.0, 4.85, 14.63], [2.8, 6.51, 14.63], [5.6, 2.72, 15.75], [2.8, 1.06, 15.75], [1.4, 1.89, 16.29], [4.2, 1.89, 16.29], [0.0, 4.4, 16.34], [2.8, 6.96, 16.34], [5.6, 7.08, 17.06], [2.8, 4.28, 17.06], [2.8, 0.49, 19.0], [0.0, 3.3, 19.0], [2.8, 3.18, 19.72], [0.0, 0.61, 19.72], [1.4, 5.68, 19.77], [4.2, 5.68, 19.77], [2.8, 4.85, 20.31], [0.0, 6.51, 20.31], [2.8, 2.72, 21.43], [5.6, 1.06, 21.43], [4.2, 1.89, 21.98], [1.4, 1.89, 21.98], [2.8, 4.4, 22.03], [0.0, 6.96, 22.03], [2.8, 7.08, 22.74], [5.6, 4.28, 22.74], [0.0, 0.54, 24.71], [2.8, 3.25, 24.72], [0.01, 3.22, 25.35], [2.81, 0.56, 25.34], [4.2, 5.68, 25.38], [1.4, 5.68, 25.38], [0.0, 4.89, 25.97], [2.8, 6.46, 25.97], [0.01, 2.77, 27.09], [2.81, 0.99, 27.08], [1.41, 1.87, 27.46], [4.21, 1.87, 27.46], [0.01, 4.43, 27.66], [2.81, 6.92, 27.66], [0.01, 7.25, 28.61], [2.81, 4.11, 28.61], [2.8, 7.94, 7.64], [0.0, 11.01, 7.63], [2.8, 10.71, 8.35], [5.6, 8.24, 8.35], [1.4, 13.26, 8.44], [4.2, 13.26, 8.43], [2.8, 12.39, 8.91], [0.0, 14.13, 8.91], [2.8, 10.29, 10.08], [0.0, 8.66, 10.07], [4.2, 9.47, 10.64], [1.4, 9.48, 10.64], [2.8, 11.97, 10.65], [0.0, 14.56, 10.64], [2.8, 14.63, 11.37], [0.0, 11.89, 11.37], [0.0, 8.07, 13.32], [2.8, 10.87, 13.32], [0.0, 10.75, 14.03], [2.8, 8.19, 14.03], [4.2, 13.25, 14.08], [1.4, 13.25, 14.08], [0.0, 12.42, 14.63], [2.8, 14.09, 14.63], [5.6, 10.3, 15.75], [2.8, 8.64, 15.75], [1.4, 9.47, 16.29], [4.2, 9.47, 16.29], [0.0, 11.97, 16.34], [2.8, 14.54, 16.34], [5.6, 14.66, 17.06], [2.8, 11.85, 17.06], [2.8, 8.07, 19.0], [0.0, 10.87, 19.0], [2.8, 10.75, 19.72], [0.0, 8.19, 19.72], [1.4, 13.25, 19.77], [4.2, 13.25, 19.77], [2.8, 12.42, 20.31], [0.0, 14.09, 20.31], [2.8, 10.3, 21.43], [5.6, 8.64, 21.43], [4.2, 9.47, 21.98], [1.4, 9.47, 21.98], [2.8, 11.97, 22.03], [0.0, 14.54, 22.03], [2.8, 14.66, 22.74], [5.6, 11.85, 22.74], [0.0, 8.1, 24.72], [2.8, 10.82, 24.71], [0.01, 10.8, 25.34], [2.81, 8.13, 25.35], [4.2, 13.25, 25.33], [1.4, 13.25, 25.33], [0.0, 12.47, 25.93], [2.8, 14.03, 25.93], [0.01, 10.37, 27.08], [2.81, 8.59, 27.09], [1.41, 9.48, 27.46], [4.21, 9.48, 27.46], [0.01, 12.03, 27.64], [2.81, 14.47, 27.64], [0.01, 14.72, 28.59], [2.81, 11.78, 28.59], [2.82, 0.38, 42.81], [4.68, 0.38, 41.27], [3.76, 1.89, 41.27], [2.82, 0.38, 39.6], [4.68, 0.38, 37.98], [3.76, 1.89, 37.98], [2.82, 0.38, 36.34], [4.68, 0.38, 34.71], [3.77, 1.89, 34.71], [2.82, 0.38, 33.11], [4.68, 0.39, 31.49], [3.76, 1.9, 31.45], [2.82, 3.41, 42.81], [4.68, 3.41, 41.27], [3.76, 4.92, 41.27], [2.82, 3.41, 39.6], [4.68, 3.41, 37.98], [3.76, 4.92, 37.98], [2.82, 3.41, 36.34], [4.68, 3.41, 34.71], [3.77, 4.92, 34.71], [2.82, 3.41, 33.13], [4.68, 3.41, 31.47], [3.77, 4.93, 31.5], [0.02, 1.89, 42.81], [1.88, 1.89, 41.27], [0.96, 3.41, 41.27], [0.02, 1.89, 39.6], [1.88, 1.89, 37.98], [0.97, 3.41, 37.98], [0.02, 1.89, 36.34], [1.88, 1.89, 34.71], [0.97, 3.41, 34.71], [0.02, 1.9, 33.12], [1.88, 1.9, 31.45], [0.97, 3.41, 31.47], [2.82, 6.44, 42.81], [4.68, 6.44, 41.27], [3.76, 7.95, 41.27], [2.82, 6.44, 39.6], [4.68, 6.44, 37.98], [3.76, 7.95, 37.98], [2.82, 6.44, 36.34], [4.68, 6.44, 34.72], [3.77, 7.96, 34.71], [2.82, 6.44, 33.13], [4.68, 6.43, 31.5], [3.77, 7.95, 31.47], [0.02, 4.92, 42.81], [1.88, 4.92, 41.27], [0.96, 6.44, 41.27], [0.02, 4.92, 39.6], [1.88, 4.92, 37.98], [0.97, 6.44, 37.98], [0.02, 4.92, 36.34], [1.88, 4.92, 34.72], [0.97, 6.44, 34.72], [0.02, 4.92, 33.13], [1.88, 4.93, 31.5], [0.97, 6.43, 31.5], [2.82, 9.47, 42.81], [4.68, 9.47, 41.27], [3.76, 10.98, 41.27], [2.82, 9.47, 39.6], [4.68, 9.47, 37.98], [3.76, 10.98, 37.98], [2.82, 9.47, 36.34], [4.68, 9.47, 34.71], [3.76, 10.98, 34.71], [2.82, 9.46, 33.12], [4.68, 9.46, 31.45], [3.76, 10.98, 31.49], [0.02, 7.95, 42.81], [1.88, 7.95, 41.27], [0.96, 9.47, 41.27], [0.02, 7.95, 39.6], [1.88, 7.95, 37.98], [0.97, 9.47, 37.98], [0.02, 7.95, 36.34], [1.88, 7.96, 34.71], [0.97, 9.47, 34.71], [0.02, 7.95, 33.13], [1.88, 7.95, 31.47], [0.96, 9.46, 31.45], [2.82, 12.5, 42.81], [4.68, 12.5, 41.27], [3.76, 14.01, 41.27], [2.82, 12.5, 39.6], [4.68, 12.5, 37.98], [3.76, 14.01, 37.98], [2.82, 12.5, 36.34], [4.68, 12.5, 34.71], [3.77, 14.01, 34.71], [2.82, 12.5, 33.12], [4.68, 12.5, 31.45], [3.77, 14.01, 31.45], [0.02, 10.98, 42.81], [1.88, 10.98, 41.27], [0.96, 12.5, 41.27], [0.02, 10.98, 39.6], [1.88, 10.98, 37.98], [0.97, 12.5, 37.98], [0.02, 10.98, 36.34], [1.88, 10.98, 34.71], [0.97, 12.5, 34.71], [0.02, 10.98, 33.11], [1.88, 10.98, 31.49], [0.97, 12.5, 31.45], [0.02, 14.01, 42.81], [1.88, 14.01, 41.27], [0.96, 0.38, 41.27], [0.02, 14.01, 39.6], [1.88, 14.01, 37.98], [0.97, 0.38, 37.98], [0.02, 14.01, 36.34], [1.88, 14.01, 34.71], [0.96, 0.38, 34.71], [0.02, 14.01, 33.12], [1.88, 14.01, 31.45], [0.96, 0.39, 31.49]], "largest_force_eV_per_A": 0.026}, "notes_on_the_results": {"warnings": ["Alone, the slab of BaSiN₂ has states deep in its gap, as a face that isn't fully reconstructed does. Its bare levels, the dipole and the work may therefore be far from a real surface's, and so may the line-up where the crystals hardly bond.", "The Fermi level has reached r²SCAN's own valence band, whose carriers hold it back, so the barriers are less sure. The edges are read just behind the relaxed atoms."]}, "run_times": ["structure search with the learned potential PET-MAD and D3 (248 atoms): 573 s on 16 vCPUs (AMD EPYC).", "r²SCAN+rVV10 potentials and edges of a bulk crystal in our DFT code (16 atoms): 5 s on 16 vCPUs (AMD EPYC).", "HSE06 band edges of a bulk crystal in our DFT code (16 atoms): 11 s on 16 vCPUs (Intel Xeon).", "r²SCAN+rVV10 relaxation of a slab in our DFT code, 5 runs (120 to 248 atoms): 87 to 1,383 s each on 16 vCPUs (AMD EPYC).", "r²SCAN+rVV10 single point of a slab in our DFT code, 5 runs (120 to 248 atoms): 59 to 1,086 s each on 16 vCPUs (AMD EPYC, Intel Xeon)."]}